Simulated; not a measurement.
{"material": "R3m RbIO₃(11-20) on Pnma Bi₂S₃(100)", "family": "junctions of semiconductors and insulators", "design": {"substrate": "Bi2S3", "film": "RbIO3", "fit": 1}, "method": "One abrupt interface between two stoichiometric slabs in vacuum, at 0 K, with the film strained to the substrate. Indices are on the axes of each space group's standard setting. Each crystal was relaxed beforehand in r²SCAN+rVV10 in VASP. The learned potential PET-MAD ranked its faces and endings, and with D3 chose the arrangement, and but for magnetic metals and some other magnets set the film's thinning and inner displacements and each slab's far face, which DFT holds as they are. r²SCAN+rVV10 in our DFT code (PAW, 480 eV, dipole correction) relaxed up to 6 Å on each side of the interface, and the same atoms of each slab alone, for up to three pairs of endings. The values are those of the pair with the highest work of separation less the cost of its two cuts, which is the potential's less what the bare slabs gain in DFT. Band edges are those of the unstrained bulk crystals in HSE06, plus any spin–orbit shift, lined up by the atoms' potentials in each slab's middle, and followed to the interface along any field there. The spin–orbit shifts of Bi₂S₃ are HSE06's own, on that build. They're how far the whole zone's edges move, against the mean potential, when the coupling is turned on. The spin–orbit shifts of RbIO₃ are from r²SCAN in VASP.", "check_against_measurements": {"summary": "The valence offsets were compared with published measurements on 103 pairs, whatever face was measured, and the conduction offsets on 40, many of them derived from measured gaps. They were 0.91 and 0.93 eV off (root mean square). Half of the valence offsets were within 0.38 eV, but 19 missed by over 1 eV, and the worst by 3.9 eV. Sorted afterwards, those with a face that is said to be made neutral by a partly filled plane, or with a warning of a field, did no better than predicting no change, and those with a gap of over 6 eV were about 1.2 eV off. The work and the dipole are unchecked. About a fifth of the library was added after this comparison: most of its magnets, ordered alloys and semimetals, every crystal of over 24 atoms, and those with Pr, Nd or a noble gas.", "properties": {"valence offset": {"bar": "missed, with a mean error in a change of 0.92 eV, against a bar of 0.35 and 1.76 for predicting no change", "least_change_taken_as_resolved": "0.95 eV"}, "conduction offset": {"bar": "missed, with a mean error in a change of 0.70 eV, against a bar of 0.35 and 1.42 for predicting no change", "least_change_taken_as_resolved": "0.95 eV"}}}, "warnings": ["Nothing tests how far the two crystals would react in time, or whether this interface could be grown. Other faces, endings or oxygen contents can give very different values."], "caution": "Some of these results are doubtful; see the notes after them.", "substrate": {"formula": "Bi2S3", "space_group": "Pnma", "lattice_lengths_A": [11.379, 3.986, 11.102], "face": "(100)", "cells_in_the_ending": 1, "outer_planes_before_relaxing": "S, Bi at 0.6 Å, S at 1.0 Å, S at 1.9 Å", "on_the_relaxed_bare_face": "each element's outermost atom lies at a depth of 0.0 Å for S and 0.8 Å for Bi", "hse06_gap_eV": 1.47, "r2scan_rvv10_gap_without_spin_orbit_coupling_eV": 1.64, "spin_orbit_coupling_included": true, "bare_ionisation_energy_eV": 6.13, "bare_electron_affinity_eV": 4.66}, "film": {"formula": "RbIO3", "space_group": "R3m", "lattice_lengths_A": [6.315, 6.315, 7.751], "face": "(11-20)", "cells_in_the_ending": 1, "outer_planes_before_relaxing": "O, RbIO at 1.4 Å, O at 2.8 Å", "on_the_relaxed_bare_face": "each element's outermost atom lies at a depth of 0.0 Å for O, 1.0 Å for I and 1.1 Å for Rb", "note": "The lattice lengths are the unstrained crystal's, and the bare levels the strained film's.", "hse06_gap_eV": 3.59, "r2scan_rvv10_gap_without_spin_orbit_coupling_eV": 3.05, "spin_orbit_coupling_included": true, "bare_ionisation_energy_eV": 6.54, "bare_electron_affinity_eV": 2.95}, "fit": "3 cells of RbIO₃(11-20) on 2 of Bi₂S₃(100), with [0001] along [010], in 88.5 Å² and 170 atoms; the film is strained by +2.9% and +1.5% in the plane and −1.4% along its normal", "values": {"valence_offset_eV": -0.69, "conduction_offset_eV": 1.43, "work_of_separation_J_per_m2": 0.28, "shortest_distance_across_A": 2.55, "interface_dipole_eV": -0.28, "alignment": "straddling (type I), with the lower conduction edge in Bi₂S₃ and the higher valence edge in Bi₂S₃"}, "standard_errors": {}, "definitions": {"valence_offset_eV": "The film's valence edge less the substrate's.", "conduction_offset_eV": "The film's conduction edge less the substrate's.", "work_of_separation_J_per_m2": "The energy to part the interface into two relaxed slabs, with the film still strained.", "shortest_distance_across_A": "The shortest distance between an atom of the substrate and one of the film.", "interface_dipole_eV": "How far joining raises the film's levels against the substrate's, from where a common vacuum level puts them."}, "search": ["the learned potential PET-MAD, with D3's dispersion, relaxed 32 placings, and has a work of separation of 0.30 J/m² for this one", "Bi₂S₃ ends, before relaxing and in one cell of its face, in S, Bi at 0.6 Å, S at 1.0 Å, S at 1.9 Å", "RbIO₃ ends, before relaxing and in one cell of its face, in O, RbIO at 1.4 Å, O at 2.8 Å"], "other_endings": [], "bonding": "shortest distance across 2.55 Å (O–Bi, the film's atom first); contacts within 1.17 times their covalent radii and 0.7 Å of both atoms' shortest: Rb–S 2.3 per nm² at 3.23–3.65 Å", "structure": {"cell_A": [[7.972, 0.0, 0.0], [0.0, 11.102, 0.0], [0.0, 0.0, 56.0]], "symbols": "S Bi S S Bi Bi S S Bi S S Bi S S Bi Bi S S Bi S S Bi S S Bi Bi S S Bi S S Bi S S Bi Bi S S Bi S S Bi S S Bi Bi S S Bi S S Bi S S Bi Bi S S Bi S S Bi S S Bi Bi S S Bi S S Bi S S Bi Bi S S Bi S O Rb I O O O Rb I O O O Rb I O O O Rb I O O O Rb I O O O Rb I O O O Rb I O O O Rb I O O O Rb I O O O Rb I O O O Rb I O O O Rb I O O O Rb I O O O Rb I O O O Rb I O O O Rb I O O O Rb I O O O Rb I O O", "substrate_atoms": 80, "positions_from_the_learned_potential_A": [[0.99, 2.11, 7.19], [2.98, 0.49, 7.95], [2.98, 5.05, 8.15], [0.99, 9.66, 9.17], [0.99, 3.84, 9.36], [2.98, 7.55, 9.93], [2.98, 1.47, 10.29], [0.99, 6.19, 11.12], [0.99, 10.81, 11.52], [2.98, 9.01, 12.17], [1.0, 3.41, 12.98], [2.99, 5.19, 13.59], [2.99, 0.63, 14.03], [1.0, 6.98, 14.86], [1.0, 1.94, 15.25], [2.99, 9.17, 15.58], [2.99, 4.12, 15.98], [1.0, 10.47, 16.81], [1.0, 5.91, 17.24], [2.99, 7.69, 17.86], [1.0, 2.14, 18.67], [2.99, 0.36, 19.28], [2.99, 4.92, 19.72], [1.0, 9.67, 20.55], [1.0, 3.62, 20.94], [2.99, 7.49, 21.27], [2.99, 1.43, 21.66], [1.0, 6.18, 22.5], [1.0, 10.74, 22.93], [2.99, 8.96, 23.55], [1.02, 3.46, 24.35], [3.05, 5.29, 25.01], [3.04, 0.66, 25.38], [1.03, 7.01, 26.23], [1.03, 2.03, 26.58], [3.04, 9.39, 27.0], [3.0, 4.09, 27.34], [1.06, 10.56, 28.28], [1.02, 5.93, 28.57], [2.96, 7.69, 29.24], [4.98, 2.11, 7.19], [6.97, 0.49, 7.95], [6.97, 5.05, 8.15], [4.98, 9.66, 9.17], [4.97, 3.84, 9.36], [6.97, 7.55, 9.93], [6.97, 1.47, 10.29], [4.98, 6.19, 11.12], [4.98, 10.81, 11.52], [6.97, 9.01, 12.17], [4.98, 3.41, 12.98], [6.98, 5.19, 13.59], [6.98, 0.63, 14.03], [4.98, 6.98, 14.86], [4.98, 1.94, 15.25], [6.98, 9.17, 15.58], [6.98, 4.12, 15.98], [4.98, 10.47, 16.81], [4.98, 5.91, 17.24], [6.98, 7.69, 17.86], [4.98, 2.14, 18.67], [6.98, 0.36, 19.28], [6.98, 4.92, 19.72], [4.98, 9.67, 20.55], [4.98, 3.62, 20.94], [6.98, 7.49, 21.27], [6.98, 1.43, 21.66], [4.98, 6.18, 22.5], [4.98, 10.74, 22.93], [6.98, 8.96, 23.55], [5.02, 3.46, 24.37], [7.0, 5.28, 25.01], [6.99, 0.64, 25.4], [5.0, 7.02, 26.21], [5.02, 2.0, 26.59], [7.0, 9.36, 27.09], [7.01, 4.08, 27.37], [5.0, 10.56, 28.36], [4.97, 6.01, 28.66], [7.0, 7.61, 29.22], [7.53, 4.18, 48.81], [7.43, 1.45, 47.69], [6.34, 5.09, 47.79], [4.41, 3.07, 47.73], [6.83, 4.44, 46.15], [1.63, 2.58, 46.1], [4.65, 3.33, 44.61], [0.82, 3.32, 44.63], [1.68, 4.94, 44.62], [1.73, 2.47, 43.28], [7.05, 4.32, 42.83], [7.34, 1.5, 41.5], [6.13, 5.19, 41.5], [4.18, 3.17, 41.5], [7.04, 4.32, 40.17], [1.74, 2.47, 39.71], [4.69, 3.35, 38.39], [0.82, 3.34, 38.39], [1.52, 5.02, 38.39], [1.73, 2.47, 37.06], [7.05, 4.32, 36.6], [7.38, 1.55, 35.3], [6.12, 5.17, 35.27], [4.38, 3.03, 35.22], [6.94, 4.46, 33.79], [1.68, 2.9, 33.54], [4.68, 3.23, 32.29], [0.94, 3.32, 31.93], [1.54, 5.05, 31.67], [2.05, 2.4, 30.83], [2.22, 7.88, 48.81], [2.12, 5.15, 47.69], [1.03, 8.79, 47.79], [7.07, 6.77, 47.73], [1.52, 8.14, 46.15], [4.29, 6.28, 46.1], [7.31, 7.03, 44.61], [3.47, 7.02, 44.63], [4.34, 8.64, 44.62], [4.39, 6.17, 43.28], [1.74, 8.02, 42.83], [2.03, 5.2, 41.5], [0.82, 8.89, 41.5], [6.84, 6.87, 41.5], [1.73, 8.02, 40.17], [4.39, 6.17, 39.71], [7.34, 7.05, 38.39], [3.48, 7.04, 38.39], [4.18, 8.72, 38.39], [4.39, 6.17, 37.06], [1.74, 8.02, 36.6], [1.94, 5.17, 35.36], [0.86, 8.92, 35.26], [6.96, 6.8, 35.29], [1.73, 8.23, 33.79], [4.08, 6.12, 33.77], [7.42, 7.11, 32.38], [3.66, 6.91, 32.18], [4.62, 8.45, 32.32], [4.82, 5.88, 31.16], [4.88, 0.48, 48.81], [4.77, 8.85, 47.69], [3.68, 1.39, 47.79], [1.76, 10.47, 47.73], [4.18, 0.74, 46.15], [6.95, 9.98, 46.1], [1.99, 10.73, 44.61], [6.13, 10.72, 44.63], [6.99, 1.24, 44.62], [7.04, 9.88, 43.28], [4.39, 0.62, 42.83], [4.69, 8.9, 41.5], [3.48, 1.49, 41.5], [1.52, 10.58, 41.5], [4.39, 0.62, 40.17], [7.05, 9.87, 39.71], [2.03, 10.75, 38.39], [6.13, 10.74, 38.39], [6.84, 1.32, 38.39], [7.04, 9.88, 37.06], [4.39, 0.62, 36.6], [4.66, 8.88, 35.32], [3.47, 1.44, 35.24], [1.7, 10.55, 35.37], [4.21, 0.65, 33.76], [6.8, 10.12, 33.87], [2.37, 10.63, 31.68], [6.37, 10.73, 32.2], [6.97, 1.36, 32.29], [7.69, 9.91, 31.27]], "relaxed_positions_A": [[0.99, 2.11, 7.19], [2.98, 0.49, 7.95], [2.98, 5.05, 8.15], [0.99, 9.66, 9.17], [0.99, 3.84, 9.36], [2.98, 7.55, 9.93], [2.98, 1.47, 10.29], [0.99, 6.19, 11.12], [0.99, 10.81, 11.52], [2.98, 9.01, 12.17], [1.0, 3.41, 12.98], [2.99, 5.19, 13.59], [2.99, 0.63, 14.03], [1.0, 6.98, 14.86], [1.0, 1.94, 15.25], [2.99, 9.17, 15.58], [2.99, 4.12, 15.98], [1.0, 10.47, 16.81], [1.0, 5.91, 17.24], [2.99, 7.69, 17.86], [1.0, 2.14, 18.67], [2.99, 0.36, 19.28], [2.99, 4.92, 19.72], [1.0, 9.67, 20.55], [1.0, 3.62, 20.94], [2.99, 7.49, 21.27], [2.99, 1.43, 21.66], [1.0, 6.18, 22.5], [1.0, 10.74, 22.93], [2.99, 8.96, 23.55], [1.01, 3.47, 24.34], [3.03, 5.3, 24.99], [3.03, 0.67, 25.37], [1.03, 7.02, 26.21], [1.02, 2.05, 26.57], [3.03, 9.43, 27.03], [2.99, 4.11, 27.34], [1.05, 10.61, 28.3], [1.03, 5.97, 28.55], [2.96, 7.73, 29.23], [4.98, 2.11, 7.19], [6.97, 0.49, 7.95], [6.97, 5.05, 8.15], [4.98, 9.66, 9.17], [4.97, 3.84, 9.36], [6.97, 7.55, 9.93], [6.97, 1.47, 10.29], [4.98, 6.19, 11.12], [4.98, 10.81, 11.52], [6.97, 9.01, 12.17], [4.98, 3.41, 12.98], [6.98, 5.19, 13.59], [6.98, 0.63, 14.03], [4.98, 6.98, 14.86], [4.98, 1.94, 15.25], [6.98, 9.17, 15.58], [6.98, 4.12, 15.98], [4.98, 10.47, 16.81], [4.98, 5.91, 17.24], [6.98, 7.69, 17.86], [4.98, 2.14, 18.67], [6.98, 0.36, 19.28], [6.98, 4.92, 19.72], [4.98, 9.67, 20.55], [4.98, 3.62, 20.94], [6.98, 7.49, 21.27], [6.98, 1.43, 21.66], [4.98, 6.18, 22.5], [4.98, 10.74, 22.93], [6.98, 8.96, 23.55], [5.01, 3.47, 24.35], [6.99, 5.3, 25.01], [6.98, 0.65, 25.4], [4.99, 7.04, 26.2], [5.01, 2.02, 26.56], [7.0, 9.39, 27.12], [7.0, 4.11, 27.37], [5.0, 10.61, 28.38], [4.98, 6.04, 28.63], [7.0, 7.65, 29.23], [7.52, 4.19, 48.8], [7.42, 1.45, 47.68], [6.33, 5.09, 47.77], [4.4, 3.07, 47.72], [6.82, 4.45, 46.14], [1.62, 2.58, 46.08], [4.63, 3.33, 44.6], [0.8, 3.32, 44.62], [1.66, 4.94, 44.61], [1.72, 2.48, 43.27], [7.04, 4.32, 42.81], [7.33, 1.5, 41.49], [6.12, 5.19, 41.49], [4.17, 3.18, 41.49], [7.03, 4.33, 40.16], [1.72, 2.47, 39.7], [4.67, 3.35, 38.38], [0.8, 3.34, 38.38], [1.51, 5.03, 38.38], [1.72, 2.48, 37.04], [7.04, 4.32, 36.59], [7.38, 1.55, 35.28], [6.12, 5.16, 35.26], [4.37, 3.02, 35.23], [6.94, 4.44, 33.8], [1.68, 2.88, 33.53], [4.69, 3.23, 32.27], [0.96, 3.32, 31.93], [1.57, 5.03, 31.7], [2.07, 2.4, 30.85], [2.2, 7.89, 48.8], [2.1, 5.15, 47.68], [1.01, 8.79, 47.77], [7.06, 6.77, 47.72], [1.5, 8.15, 46.14], [4.27, 6.28, 46.08], [7.29, 7.03, 44.6], [3.46, 7.02, 44.62], [4.32, 8.64, 44.61], [4.37, 6.18, 43.27], [1.72, 8.02, 42.81], [2.02, 5.2, 41.49], [0.8, 8.89, 41.49], [6.82, 6.88, 41.49], [1.72, 8.03, 40.16], [4.38, 6.17, 39.7], [7.33, 7.05, 38.38], [3.46, 7.04, 38.38], [4.17, 8.73, 38.38], [4.37, 6.18, 37.04], [1.72, 8.02, 36.59], [1.95, 5.17, 35.35], [0.86, 8.91, 35.25], [6.96, 6.77, 35.28], [1.72, 8.21, 33.8], [4.09, 6.13, 33.77], [7.41, 7.09, 32.38], [3.66, 6.91, 32.19], [4.61, 8.44, 32.33], [4.81, 5.9, 31.18], [4.86, 0.49, 48.8], [4.76, 8.85, 47.68], [3.67, 1.39, 47.77], [1.74, 10.47, 47.72], [4.16, 0.75, 46.14], [6.93, 9.98, 46.08], [1.98, 10.73, 44.6], [6.12, 10.72, 44.62], [6.98, 1.24, 44.61], [7.03, 9.88, 43.27], [4.38, 0.62, 42.81], [4.67, 8.91, 41.49], [3.46, 1.49, 41.49], [1.51, 10.58, 41.49], [4.37, 0.63, 40.16], [7.04, 9.87, 39.7], [2.02, 10.76, 38.38], [6.12, 10.74, 38.38], [6.82, 1.33, 38.38], [7.03, 9.88, 37.04], [4.38, 0.62, 36.59], [4.66, 8.88, 35.32], [3.47, 1.44, 35.24], [1.69, 10.52, 35.35], [4.21, 0.67, 33.76], [6.8, 10.13, 33.86], [2.38, 10.62, 31.69], [6.39, 10.72, 32.2], [7.0, 1.33, 32.27], [7.69, 9.9, 31.29]], "largest_force_eV_per_A": 0.055}, "notes_on_the_results": {"warnings": ["The comparison with measurements had no search of the whole zone, and took every spin–orbit shift from r²SCAN, so it doesn't test how the edges of Bi₂S₃ are found here."]}, "run_times": ["structure search with the learned potential PET-MAD and D3 (170 atoms): 400 s on 16 vCPUs (AMD EPYC).", "r²SCAN+rVV10 potentials and edges of a bulk crystal in our DFT code, 2 runs (5 to 20 atoms): 5 to 10 s each on 16 vCPUs (AMD EPYC, Intel Xeon).", "HSE06 band edges of a bulk crystal in our DFT code (20 atoms): 10 s on 60 vCPUs (AMD EPYC).", "HSE06 band edges of a bulk crystal in our DFT code (5 atoms): 7 s on 16 vCPUs (AMD EPYC).", "r²SCAN+rVV10 relaxation of a slab in our DFT code, 3 runs (80 to 170 atoms): 68 to 375 s each on 16 vCPUs (AMD EPYC, Intel Xeon).", "r²SCAN+rVV10 single point of a slab in our DFT code, 3 runs (80 to 170 atoms): 68 to 221 s each on 16 vCPUs (Intel Xeon).", "HSE06 band edges of Bi₂S₃, at listed points and over the zone, in our DFT code (20 atoms): 26 s on 16 vCPUs (AMD EPYC).", "HSE06 band edges of Bi₂S₃ over the zone, without and with spin–orbit coupling, each started from r²SCAN, in our DFT code (20 atoms): 191 s on 16 vCPUs (Intel Xeon).", "HSE06 band edges of RbIO₃, at listed points and over the zone, in our DFT code (5 atoms): 15 s on 16 vCPUs (Intel Xeon)."]}